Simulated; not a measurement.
{"film": "amorphous InGaZnO₄ of low density (5.53 g/cm³)", "defect": "one F in place of an O", "series": "F atoms in place of O in amorphous InGaZnO₄ of low density (5.53 g/cm³), from site to site", "method": "Plane-wave PAW DFT in our DFT code, at the one k-point (¼, ¼, ¼) and at the film's own fixed lattice. r²SCAN found the structures, with the middle of a smooth cutoff at 330 eV in the searches and then at 540 eV. HSE06, DD-PBE0 and HISS are single points at those structures, at 510 eV. DD-PBE0 has 1/ε∞ = 0.292 of exact exchange, by the film's calculated ε∞, and HISS is a double range-separated hybrid. An even number of electrons was relaxed without spin, and then tested for a lower magnetic state in r²SCAN, but not in the hybrids. \"HSE06, relaxed\" is no single point, but has each structure converged again in HSE06. At each charge DFT relaxed starting structures about the site. Where a first round of those gave a form of the wanted sort, with an even number of electrons, a learned potential proposed more. The lowest form of that sort was taken, which needn't be the lowest in the cell. Where hops were searched, it then settled, step by step, into any lower minimum that it reaches with its charge kept, either over less than 0.2 eV or, if that minimum is no hop away, by a way no higher than its lowest hop. The film wasn't annealed about it. At +1 it's the ion F⁻ at the chosen O's site, or within 2.5 Å of it. At −1, r²SCAN searched for a form that traps two further electrons on metals, of which one lies within 4.2 Å of that site or of the ion. Where there is none, or the level (+1/−1) lies over the conduction edge, it's a shallow donor as far as this search shows, and any such trap is at most metastable. Its starts had the ion at or beside its site, so that form and level are for an ion that has had no time to diffuse away. Parting into a neutral vacancy and a distant ion is often lower, and is estimated apart, where both were calculated. That adds the vacancy's formation energy to that of the added ion that is its cell's lowest in r²SCAN, with no interaction or barrier. Charge 0 wasn't searched, since all three traps of one electron that we tested gave it to the band in a larger cell. A hop moves the defect by over 1.5 Å, or changes which anions are bonded to each other. It keeps its charge all the way, and in r²SCAN has a barrier back of at least 0.15 eV. Ways on which the charge leaves for a band weren't aimed at, and don't count. A move of under 2.5 Å counts only if the ion both loses a metal and gains one. Changing places with an O was hardly searched. A hop may only cross the void that it's in, and leaving that can take several times as much, so the lowest doesn't show how mobile it is. Its hops were aimed at places between the film's atoms. Most leave its own site vacant, though an O may move in. Those by way of a second vacancy, which may be far lower, weren't searched. A hop's barrier is r²SCAN's highest saddle over the start, with no zero-point energy or correction for images. Where it has several, those within 0.1 eV of that one were tested too, and some lower ones, as where its prefactor is large. Its rate adds the waiting time over any of them that lengthens the wait by a quarter or more in some method. An untested one may still be the slowest. A rate is along that one way, and counts no time in any minimum but the start. A hop's end may fall further. A single hop may be undone, so these aren't the activation energies of diffusion. Climbing-image nudged elastic bands (NEBs) ran towards the likeliest neighbouring minima. A saddle was sought at each hump, and any that converged was relaxed down both sides, until saddles, or NEBs with no hump, joined the two ends, or a few rounds had run. The lowest hops found are given, with each sort of end in turn. Rates are from harmonic transition-state theory with quantum modes and no thermal expansion, times Skodje and Truhlar's tunnelling factor for a parabolic barrier. A prefactor is one saddle's rate divided by exp(−barrier/kT), so it includes the zero-point energy, which the barrier leaves out. Every method's rate has r²SCAN's prefactor, in which any other mode within 15 cm⁻¹ of zero counts as 15. The modes are the whole cell's, at the lower cutoff. Structures and charges are r²SCAN's. A way that was still unjoined after a few rounds of NEBs was dropped, unless those put it under every joined hop, in which case more were run. In, Ga and Zn count as bonded to O, F or N within 2.65, 2.35 and 2.5 Å, and to Cl within 0.35 more. Two anions are bonded within 2.1 Å, or 2.3 with Cl. A metal's count of O leaves out an added O₂. Its bond to O is broken or made if it passes that length by 0.15 Å on both sides.", "film's_making": "The film is modelled by 8 cubic, periodic and stoichiometric cells of 168 atoms, with no surface and no hydrogen of their own. A learned potential cooled each from a melt, at 10 K/ps from 1,900 to 700 K, in a swollen box that it then released, which left it less dense, with wider voids. r²SCAN relaxed the cells to zero pressure, though a cube keeps a shear stress of about 1 GPa, and aged them: it put a vacancy (neutral, and +2) or a proton at each O, or a hydride beside each metal atom, relaxed, undid that and relaxed again, and kept any form that was over 0.04 eV lower with no O–O or metal–metal bond. A wider search can still find lower ones. A sputtered or ALD film isn't made so, and its structure may differ.", "known_errors": "At 14 sites of seven such defects in two compositions, r²SCAN's search was repeated with about twice the starts and paths. Two, of F and Cl in an O's place, found lower starts and hadn't ended. Of the others' 14 lowest barriers, eight stayed within 0.05 eV, and six fell, by 3 to 23%, so a lower hop is often missed. Converged again in cells four times as large, in r²SCAN at the lower cutoff, 13 barriers moved by 0.06 eV (root mean square; 4% of their mean), and one of them by about 20%. Another, which moves 26 atoms, didn't converge there. At the same structures, 94 r²SCAN barriers, none of them O₂'s, differed in VASP by 0.05 eV (root mean square; 4% of their mean), and the oxide ion's by 9%. Against the RPA at the same structures, 131 barriers of F, Cl, N₂ and the oxide ion differed by 8% in r²SCAN, 4% in HSE06, 5% in DD-PBE0 and 14% in HISS (root mean squares, over their mean of 1.3 eV). These defects' prefactors weren't tested, and nor was the harmonic approximation.", "lab_check": "We know of no measured barrier or rate that is surely this defect's, so these values are unchecked.", "cell": {"atoms": "In24 Ga24 Zn24 O96", "side_Å": 13.11, "film's_density_g/cm³": 5.53}, "site": "cell 1, site 111 (InGa2), an O that was chosen at random, apart from its cell's others", "charges": [{"charge": "+1", "start": {"it_is": "a fluoride ion", "its_anions": [{"atom": "F", "its_metals_(and_how_many_O_each_has)": "Ga at 1.86 Å (3 O), In at 2.24 Å (5 O)", "Bader_charge_e": -0.78}]}, "search": "18 relaxations at neighbouring places, 9 NEBs and 17 saddles, some of which may be the same", "hops": [{"hop": "F moves to another place", "its_move_Å": 3.58, "its_metals": {"kept": "none", "lost": "InGa", "gained": "InZn"}, "from_its_site_at_the_start_and_the_end_Å": [0.1, 3.7], "an_O_ends_within_1_Å_of_where_it_was": false, "saddles_on_the_way": 2, "film's_change": {"furthest_move": "F by 3.58 Å", "move_over_0.5_Å": "1 F, 1 Ga, 3 O and 1 In", "bonds_broken": "2 In–O", "bonds_made": "2 In–O and 1 Ga–O"}, "saddle": {"its_unstable_mode_moves_most": "F", "its_anions": [{"atom": "F", "its_metals_(and_how_many_O_each_has)": "In at 2.12 Å (5 O)", "Bader_charge_e": -0.8}], "atoms_within_3.5_Å_of_the_moving_F_xyz": "F 0.00 0.00 0.00; In 0.47 1.59 -1.32; Ga 1.46 -1.29 -1.41; O 1.62 -1.94 0.39; Zn -0.35 -2.49 0.52; O 0.29 -0.16 -2.63; O -1.58 2.00 -1.05; O 2.44 0.40 -1.40; O -0.31 -2.45 -1.45; O 1.29 -0.36 2.82; Ga -1.18 -1.32 -2.64; O -1.46 -2.07 2.08; Ga 2.59 -1.12 1.69; In -3.23 0.76 -0.97", "imaginary_wavenumber_cm⁻¹": 36}, "end": {"it_is": "a fluoride ion", "its_anions": [{"atom": "F", "its_metals_(and_how_many_O_each_has)": "Zn at 2.04 Å (4 O), In at 2.16 Å (5 O)", "Bader_charge_e": -0.81}]}, "end_over_the_start_eV": {"r²SCAN": 0.54, "HSE06": 0.52, "DD-PBE0": 0.51, "HISS": 0.52, "HSE06, relaxed": 0.51}, "barrier_eV": {"r²SCAN": 1.02, "HSE06": 0.97, "DD-PBE0": 0.98, "HISS": 1.03}, "barrier's_range_across_methods": {"eV": 0.06, "percent_of_their_mean": 6}, "zero-point_change_eV": -0.03, "other_saddles_that_slow_it": [{"over_r²SCAN's_highest_eV": {"r²SCAN": -0.01, "HSE06": -0.01, "DD-PBE0": -0.02, "HISS": -0.03}, "imaginary_wavenumber_cm⁻¹": 67, "zero-point_change_eV": -0.02, "prefactor_THz": {"100 °C": 22.0, "250 °C": 21.0, "400 °C": 21.0}}], "rates": {"100 °C": {"prefactor_THz": 76.0, "log10_of_the_rate_per_second": {"r²SCAN": -0.4, "HSE06": 0.2, "DD-PBE0": 0.2, "HISS": -0.4}, "range_in_decades": 0.6}, "250 °C": {"prefactor_THz": 71.0, "log10_of_the_rate_per_second": {"r²SCAN": 3.5, "HSE06": 3.9, "DD-PBE0": 3.9, "HISS": 3.5}, "range_in_decades": 0.5}, "400 °C": {"prefactor_THz": 70.0, "log10_of_the_rate_per_second": {"r²SCAN": 5.6, "HSE06": 6.0, "DD-PBE0": 6.0, "HISS": 5.7}, "range_in_decades": 0.4}}, "notes": ["At the saddle, a run in relaxed HSE06 failed.", "Its rates count the other saddle given too, while the barrier and the prefactor beside them are those of r²SCAN's highest alone. A height over it is from single points at both saddles, as the search left them, with spin tested only at a narrow gap."]}], "barriers_of_the_other_hops_that_were_found,_in_r²SCAN_at_the_lower_cutoff_eV": [1.33, 1.95, 2.01, 2.03, 2.37]}], "note_on_the_runs": "A run of rough relaxations has up to four, with the time of all and the steps of the longest.", "run_times": ["rough r²SCAN relaxations of a search, in our DFT code, 5 runs (168 atoms): 709 to 1,021 s each on 4 vCPUs (AMD EPYC, Intel Xeon).", "rough r²SCAN bands, with their saddles and descents, in our DFT code, 9 runs (168 atoms): 640 to 8,571 s each on 4 vCPUs (AMD EPYC, Intel Xeon).", "r²SCAN saddle search and single point, in our DFT code (168 atoms): 984 s on 8 vCPUs (Intel Xeon).", "single points in HSE06, DD-PBE0, HISS, with the search for lower states, in our DFT code, 2 runs (168 atoms): 44 to 53 s each on one H100.", "r²SCAN relaxation and single point, in our DFT code (168 atoms): 786 s on 8 vCPUs (Intel Xeon).", "HSE06 relaxation and single point, in our DFT code (168 atoms): 23 s on one H100.", "the whole cell's rough r²SCAN force constants, by finite differences, in our DFT code, 3 runs (168 atoms): 226 to 263 s each on one H100.", "single points in r²SCAN, HSE06, DD-PBE0, HISS, with the search for lower states, in our DFT code, 2 runs (168 atoms): 44 to 73 s each on one H100."]}